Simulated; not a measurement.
{"property": "ideal shear strength", "host": "Sn", "host_structure": "white-tin-type", "load": "shear on (0 1 0) along [0 0 1]", "series": ["Ideal strengths of white-tin-type Sn", "The ideal strength of white-tin-type crystals in shear on (0 1 0) along [0 0 1]"], "definition": "The crystal's (0 1 0) planes, whose normal is z, are sheared evenly towards [0 0 1], which is x, with its atoms and the other five stresses relaxed. The ideal strength is the first peak of the true stress against the engineering strain, along a path that keeps the cell's periodicity and the symmetry that the load leaves. It is an upper bound for a crystal with no defects, and real ones usually fail far below it.", "method": "r²SCAN, PBEsol and RPBE each relaxed the crystal and followed its own path, in VASP 6.6.1 (a patched build), in a cell of 2 atoms with 13,824 k-points and Methfessel–Paxton smearing of 0.4 eV. All values are from plane waves to 600 eV and the PAW dataset Sn_d_GW. Stresses were corrected for the basis's Pulay stress. An optimiser of ours relaxed whatever the load's symmetry leaves free, until what was left should change the stress by about 1% or 0.02 GPa, though a point, even the peak, can be some 6% high where the crystal is about to give way. The highest point was then nudged, within that symmetry, and relaxed again more tightly. A fall of under 2% or 0.12 GPa isn't counted as a peak. The peak is the highest calculated point, so its strain can be off by half a step, and its stress can be about 2% low. The runs had no spin. r²SCAN's path was tested near its highest stress, and further back if it was unstable there. The test took the phonons by finite displacements (Phonopy), at the 4 wavevectors of a supercell of 8 atoms with 750 k-points, and long waves in every direction from the elastic constants under that stress. It misses instabilities at other wavevectors, and any that has healed by that strain. Wavevectors are in the conventional cell's reciprocal vectors. There is no spin–orbit coupling, zero-point motion or temperature.", "known_errors": "On the cases calculated so far, the main method missed its check against published measurements, most of them taken from abstracts or at second hand: a crystal's lowest limit in shear differed from the stress at an indenter's first pop-in by 38% (1.9 GPa) at the median of 22 crystals, and was the higher in 12, and the order was right in 83% of the pairs whose measurements differ by over 30%. In a sample of cases, a finer k-mesh with less smearing moved most peaks by under 1%, but several metals' by up to 7%. Where a curve pauses, the mesh can also decide whether that pause counts as the first peak, and so change the value severalfold. Single points in a second code, our DFT code, on the same structures gave most peak stresses within 2%, and all over 1 GPa within 6%. A metal's first slope is less certain than its peak. ", "doubts": ["Some of these results are doubtful; see the notes after them."], "peak_stress_GPa": {"r2SCAN": 1.49, "PBEsol": 1.41, "RPBE": 0.72}, "agreement": "The methods span 0.77 GPa, or 64% of their mean size.", "strain_at_the_peak_percent": {"r2SCAN": 7.0, "PBEsol": 7.4, "RPBE": 4.4}, "how_the_path_ends": {"r2SCAN": "The stress passes through a smooth peak.", "PBEsol": "The stress falls steeply or the crystal gives way between the peak and a strain of 7.9%.", "RPBE": "The stress falls steeply or the crystal gives way between the peak and a strain of 4.8%."}, "earlier_instability": "In r²SCAN no tested phonon or long wave is clearly unstable at a strain of 7.0%, where the stress is 100% of its highest.", "peak_stress_over_modulus_under_this_load_r2SCAN": 0.055, "unstrained_crystal": {"space_group": "I4_1/amd (141)", "conventional_cell_to_which_the_indices_refer": {"r2SCAN": {"a_ang": 5.887, "c_ang": 3.192}, "PBEsol": {"a_ang": 5.835, "c_ang": 3.154}, "RPBE": {"a_ang": 6.002, "c_ang": 3.248}}, "modulus_under_this_load_from_the_elastic_constants_r2SCAN_GPa": 27.2, "the_same_from_a_parabola_through_the_path's_first_three_points_r2SCAN_GPa": 28.3, "structure_r2SCAN": {"cell_ang": [[1.596, -2.943, 2.943], [1.596, 2.943, -2.943], [-1.596, 2.943, 2.943]], "atoms_ang": ["Sn 0.000 0.000 0.000", "Sn 0.798 0.000 2.943"]}}, "path_r2SCAN": {"columns": ["strain_percent", "stress_GPa", "energy_meV_per_atom", "volume_change_percent", "strain_along_z_percent", "the_Sn–Sn_bond_that_stretches_most_ang"], "rows": ["0.0 | 0.0 | 0.0 | 0.0 | 0.0 | 3.05", "1.4 | 0.39 | 0.5 | 0.0 | 0.0 | 3.056", "3.5 | 0.93 | 2.9 | 0.1 | 0.0 | 3.064", "5.2 | 1.3 | 6.3 | 0.1 | -0.2 | 3.075", "6.1 | 1.43 | 8.3 | 0.2 | -0.4 | 3.083", "7.0 | 1.49 | 10.6 | 0.2 | -0.7 | 3.093", "7.4 | 1.48 | 11.7 | 0.3 | -0.9 | 3.099", "7.9 | 1.42 | 12.8 | 0.3 | -1.2 | 3.107", "8.8 | 1.03 | 14.6 | 0.5 | -2.2 | 3.144", "10.5 | 0.95 | 17.6 | 0.7 | -2.3 | 3.19"]}, "tests_of_stability_r2SCAN": {"columns": ["strain_percent", "lowest_phonon", "stiffness_of_the_softest_long_wave_GPa"], "rows": ["7.0 | 0.97 THz at q = (1, 0, 0) | 5.3"]}, "path_PBEsol_strain_percent_and_stress_GPa": "0.0 0.0; 1.4 0.34; 3.5 0.81; 5.2 1.15; 6.1 1.29; 7.0 1.37; 7.4 1.41; 7.9 1.02", "path_RPBE_strain_percent_and_stress_GPa": "0.0 0.0; 1.4 0.26; 3.5 0.61; 4.4 0.72; 4.8 0.53", "at_the_highest_stress_r2SCAN": {"space_group": "C2/m (12)", "stresses_xx_yy_zz_yz_xz_xy_GPa_tension_positive": [0.0, 0.0, 0.01, 0.0, 1.49, 0.0], "bonds_in_the_cell_with_their_lengths_unstrained_and_here_ang": ["1 Sn–Sn: 3.05 to 3.09", "1 Sn–Sn: 3.05 to 3.05", "2 Sn–Sn: 3.19 to 3.19", "2 Sn–Sn: 3.05 to 3.04"], "structure": {"cell_ang": [[1.802, -2.97, 2.923], [1.39, 2.97, -2.923], [-1.39, 2.97, 2.923]], "atoms_ang": ["Sn -0.063 0.000 0.022", "Sn 1.067 0.000 2.901"]}}, "notes_on_the_results": {"doubts": ["The peak in r²SCAN, PBEsol and RPBE is under 1.5 GPa. The k-mesh can move a metal's stress by a few tenths of a GPa, so it is rough, and may be a ripple that hides a later peak.", "The functionals peak at very different strains, so they may not fail in the same way."]}, "run_times": ["r²SCAN relaxation of the crystal, in VASP (2 atoms): 1,141 s on 16 vCPUs (AMD EPYC).", "r²SCAN relaxations along the path, in VASP, 9 runs (2 atoms): 1,350 to 4,296 s each on 16 vCPUs (AMD EPYC, Intel Xeon).", "r²SCAN phonons and stiffness of the unstrained crystal, in VASP (32 atoms): 21,016 s on 32 vCPUs (AMD EPYC).", "r²SCAN phonons and stiffness of the strained crystal, in VASP (8 atoms): 9,148 s on 32 vCPUs (AMD EPYC).", "PBEsol relaxation of the crystal, in VASP (2 atoms): 293 s on 16 vCPUs (AMD EPYC).", "PBEsol relaxations along the path, in VASP, 6 runs (2 atoms): 874 to 3,651 s each on 16 vCPUs (AMD EPYC).", "RPBE relaxation of the crystal, in VASP (2 atoms): 143 s on 16 vCPUs (Intel Xeon).", "RPBE relaxations along the path, in VASP, 5 runs (2 atoms): 1,340 to 3,867 s each on 16 vCPUs (AMD EPYC, Intel Xeon)."]}